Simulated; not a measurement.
{"formula": "CuAt", "space_group": "I4/m", "property": "band gap", "method": {"name": "HSE06, without phonons or spin–orbit coupling, but for the values that name the coupling", "program": "dft", "known_error": "We have no test against measurement on compounds of Po or At, and in our tests on 56 of Tl, Pb or Bi, HSE06 without spin–orbit coupling missed the measured gap by 0.5 eV on average, and was usually too wide."}, "notes": ["The change that spin–orbit coupling makes to the gap is from HSE06 made self-consistent with it.", "In our tests on 16 gaps under 4 eV, HSE06 with the coupling was 0.2 eV narrower than measured on average, and it can be 1 eV narrower in an ionic crystal.", "Coordinates of k are in the reciprocal axes of the conventional cell.", "The remaining notes are on the crystal's structure and ground state.", "Nearly all the compounds of At from which the hull is built are copies of like elements' compounds, so a missing competing phase is likelier than usual.", "Spin–orbit coupling, left out unless a result names it, is strong in At. In our r²SCAN tests it raised four astatides' formation energies by 0.2 eV per At atom, lowered KAtF₄'s by as much, and narrowed the astatides' gaps by up to 0.9 eV.", "The ground state's two gaps alone don't show whether spin–orbit coupling has inverted the bands."], "caution": "Some of these results are doubtful; see the notes after them.", "structure": {"cell": {"a": 10.978, "c": 4.129}, "sites": [["Cu", "8h", 0.0651, 0.4096, 0], ["At", "8h", 0.249, 0.5736, 0]], "relaxed_in": "r²SCAN+rVV10", "starting_structure": "a guess, made by putting other elements into another crystal's structure, with its cell estimated from like compounds, by learned potentials and a fit to DFT's volumes"}, "values": {"band_gap_eV": 1.12, "gap_type": "indirect", "valence_top_at": "zone-boundary point k = (1, 0, 0)", "conduction_bottom_at": "Γ", "least_direct_gap_eV": 1.21, "least_direct_gap_at": "Γ", "band_gap_with_spin_orbit_eV": 0.73, "gap_type_with_spin_orbit": "direct, or nearly so", "least_direct_gap_with_spin_orbit_eV": 0.73}, "ground_state": {"method": "r²SCAN+rVV10", "program": "dft", "energy_above_hull_meV_per_atom": 4, "band_gap_eV": 0.54, "band_gap_with_spin_orbit_eV": 0.32, "magnetic_order": "none"}, "notes_on_the_results": {"notes": ["In so narrow a gap the coupling may have inverted the bands, which this calculation doesn't check."]}, "run_times": {"this_property": ["HSE06 single point with band energies (8 atoms, 81 k-points, bands at 2 k-points): 84 s on 16 vCPUs (Intel Xeon).", "HSE06 single point (8 atoms, 40 k-points): 41 s on 16 vCPUs (Intel Xeon).", "HSE06+SOC single point (8 atoms, 40 k-points): 23 min on 16 vCPUs (Intel Xeon).", "Together these used 6.7 vCPU-hours."]}}